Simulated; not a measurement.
{"series": "N replaced by 3 F, on AlN(0001), with three F for every four top Al atoms", "what_changes": "the coverage", "about": "These values are gathered from the members' own records, and the series may have further members that aren't given here. A pair of members is compared in the methods that have both. The methods disagree on it if two put it in opposite orders, each by more than any stated margin, and it's otherwise too close to tell if one is within that margin. Signs are counted likewise. A percentage is null where the mean size is within the margin. Agreement between methods doesn't show that they're right.", "quantities": [{"quantity": "the mean energy of N(surface) + 3 HF(g) → 3 F(surface) + NH₃(g), in eV", "methods_and_checks": ["r²SCAN+rVV10, on the lowest structures that a search on learned potentials and DFT's relaxations found. A mean or a change counts from the starting surface. RPBE, rev-vdW-DF2 and HSE06 are single points on the r²SCAN+rVV10 structures and lattice, and of those only rev-vdW-DF2 has dispersion. The cell keeps the untreated lattice, so a modified layer can be strained. Energies have no zero-point, thermal or spin–orbit terms, and none is a barrier. These values haven't been checked against measurements."], "members": [{"member": "1.0 per nm², or 1/12 for each (1×1) cell of the unreconstructed face", "note": "Back bonds broken in the cell, besides those of the atoms that were exchanged: 2 (2 of them to the starting surface's bridging OH, NHₓ or F). Added atoms that lie beneath a neighbour: 1. New bonds among the surface's own atoms: 1 Al–F.", "r²SCAN+rVV10": -4.58, "RPBE": -3.19, "rev-vdW-DF2": -3.91, "HSE06": -3.88}, {"member": "2.0 per nm², or 1/6 for each (1×1) cell of the unreconstructed face", "note": "Back bonds broken in the cell, besides those of the atoms that were exchanged: 3 (2 of them to the starting surface's bridging OH, NHₓ or F). Added atoms that lie beneath a neighbour: 2. Atoms other than H, N, O, S and halogens that lie over 1.2 Å from the starting places that they best match: 1 Al (up to 4.0 Å; 1 lifted by over 1.5 Å, and at most 2.5).", "r²SCAN+rVV10": -4.71, "RPBE": -3.53, "rev-vdW-DF2": -4.1, "HSE06": -4.12}, {"member": "3.0 per nm², or 1/4 for each (1×1) cell of the unreconstructed face", "note": "Back bonds broken in the cell, besides those of the atoms that were exchanged: 2 (2 of them to the starting surface's bridging OH, NHₓ or F). Added atoms that lie beneath a neighbour: 5. Atoms other than H, N, O, S and halogens that lie over 1.2 Å from the starting places that they best match: 1 Al (up to 6.0 Å; 1 lifted by over 1.5 Å, and at most 2.5). New bonds among the surface's own atoms: 3 Al–F.", "r²SCAN+rVV10": -4.83, "RPBE": -3.54, "rev-vdW-DF2": -4.22, "HSE06": -4.16}, {"member": "4.0 per nm², or 1/3 for each (1×1) cell of the unreconstructed face", "note": "Back bonds broken in the cell, besides those of the atoms that were exchanged: 2 (2 of them to the starting surface's bridging OH, NHₓ or F). Added atoms that lie beneath a neighbour: 5. Atoms other than H, N, O, S and halogens that lie over 1.2 Å from the starting places that they best match: 2 Al (up to 4.3 Å; 1 lifted by over 1.5 Å, and at most 2.7). New bonds among the surface's own atoms: 3 Al–F.", "r²SCAN+rVV10": -4.71, "RPBE": -3.36, "rev-vdW-DF2": -4.07, "HSE06": -4.06}, {"member": "6.0 per nm², or 1/2 for each (1×1) cell of the unreconstructed face", "note": "Back bonds broken in the cell, besides those of the atoms that were exchanged: 3 (2 of them to the starting surface's bridging OH, NHₓ or F). Added atoms that lie beneath a neighbour: 8. Atoms other than H, N, O, S and halogens that lie over 1.2 Å from the starting places that they best match: 4 Al (up to 3.6 Å; 3 lifted by over 1.5 Å, and at most 2.4). New bonds among the surface's own atoms: 2 Al–F.", "r²SCAN+rVV10": -4.5, "RPBE": -3.21, "rev-vdW-DF2": -3.88, "HSE06": -3.88}], "agreement": {"margin": 0.03, "all methods": {"on_each_member's_sign": {"agree": 5, "disagree": 0}, "on_each_pair's_order": {"agree": 7, "disagree": 0, "too_close_to_tell": 3}}, "RPBE against r²SCAN+rVV10": {"on_each_member's_sign": {"agree": 5, "disagree": 0}, "on_each_pair's_order": {"agree": 7, "disagree": 0, "too_close_to_tell": 3}, "mean_difference": 1.3, "mean_absolute_difference_as_percent_of_the_mean_size": 27.9, "mean_absolute_difference_in_changes_between_members_as_percent_of_their_mean_size": 60.8}, "rev-vdW-DF2 against r²SCAN+rVV10": {"on_each_member's_sign": {"agree": 5, "disagree": 0}, "on_each_pair's_order": {"agree": 8, "disagree": 0, "too_close_to_tell": 2}, "mean_difference": 0.63, "mean_absolute_difference_as_percent_of_the_mean_size": 13.5, "mean_absolute_difference_in_changes_between_members_as_percent_of_their_mean_size": 19.0}, "HSE06 against r²SCAN+rVV10": {"on_each_member's_sign": {"agree": 5, "disagree": 0}, "on_each_pair's_order": {"agree": 8, "disagree": 0, "too_close_to_tell": 2}, "mean_difference": 0.646, "mean_absolute_difference_as_percent_of_the_mean_size": 13.8, "mean_absolute_difference_in_changes_between_members_as_percent_of_their_mean_size": 34.2}}}, {"quantity": "the rise of the vacuum level over the slab's inside, in eV", "methods_and_checks": ["r²SCAN+rVV10, on the lowest structures that a search on learned potentials and DFT's relaxations found. A mean or a change counts from the starting surface. RPBE, rev-vdW-DF2 and HSE06 are single points on the r²SCAN+rVV10 structures and lattice, and of those only rev-vdW-DF2 has dispersion. The cell keeps the untreated lattice, so a modified layer can be strained. Energies have no zero-point, thermal or spin–orbit terms, and none is a barrier. These values haven't been checked against measurements. A rebuilt layer's shift of levels depends on the structure that its search ended in, which all the methods share. In 76 such layers a second search moved it by a mean 22% (0.24 eV) in r²SCAN+rVV10, and by up to 2 eV, with a change of sign. It moved 78 plain overlayers' shifts by a mean 4%, and seven of those by 0.05 to 0.5 eV."], "members": [{"member": "1.0 per nm², or 1/12 for each (1×1) cell of the unreconstructed face", "r²SCAN+rVV10": 0.5, "RPBE": 0.47, "rev-vdW-DF2": 0.46, "HSE06": 0.53}, {"member": "2.0 per nm², or 1/6 for each (1×1) cell of the unreconstructed face", "r²SCAN+rVV10": -0.44, "RPBE": -0.46, "rev-vdW-DF2": -0.46, "HSE06": -0.42}, {"member": "3.0 per nm², or 1/4 for each (1×1) cell of the unreconstructed face", "r²SCAN+rVV10": 0.45, "RPBE": 0.41, "rev-vdW-DF2": 0.41, "HSE06": 0.49}, {"member": "4.0 per nm², or 1/3 for each (1×1) cell of the unreconstructed face", "r²SCAN+rVV10": 0.4, "RPBE": 0.35, "rev-vdW-DF2": 0.35, "HSE06": 0.44}, {"member": "6.0 per nm², or 1/2 for each (1×1) cell of the unreconstructed face", "r²SCAN+rVV10": 0.02, "RPBE": -0.01, "rev-vdW-DF2": -0.02, "HSE06": 0.06}], "agreement": {"margin": 0.03, "all methods": {"on_each_member's_sign": {"agree": 4, "disagree": 0, "too_close_to_tell": 1}, "on_each_pair's_order": {"agree": 10, "disagree": 0}}, "RPBE against r²SCAN+rVV10": {"on_each_member's_sign": {"agree": 4, "disagree": 0, "too_close_to_tell": 1}, "on_each_pair's_order": {"agree": 10, "disagree": 0}, "mean_difference": -0.034, "mean_absolute_difference_as_percent_of_the_mean_size": 9.4, "mean_absolute_difference_in_changes_between_members_as_percent_of_their_mean_size": 3.0}, "rev-vdW-DF2 against r²SCAN+rVV10": {"on_each_member's_sign": {"agree": 4, "disagree": 0, "too_close_to_tell": 1}, "on_each_pair's_order": {"agree": 10, "disagree": 0}, "mean_difference": -0.038, "mean_absolute_difference_as_percent_of_the_mean_size": 10.5, "mean_absolute_difference_in_changes_between_members_as_percent_of_their_mean_size": 2.6}, "HSE06 against r²SCAN+rVV10": {"on_each_member's_sign": {"agree": 4, "disagree": 0, "too_close_to_tell": 1}, "on_each_pair's_order": {"agree": 10, "disagree": 0}, "mean_difference": 0.034, "mean_absolute_difference_as_percent_of_the_mean_size": 9.4, "mean_absolute_difference_in_changes_between_members_as_percent_of_their_mean_size": 2.2}}}, {"quantity": "the energy to take off AlF₃(g), in eV", "methods_and_checks": ["r²SCAN+rVV10. Each value is one local removal from the lowest structure that a search found, with ligands from within 5 Å. What stays behind was only relaxed, so a value is an upper bound, and can jump by several eV between members with the atom that was within reach and how well its hole heals. All the methods share those structures, so their agreement doesn't make such a jump a trend in etching. None has been checked against a measurement. RPBE, rev-vdW-DF2 and HSE06 are single points on the r²SCAN+rVV10 structures and lattice, and of those only rev-vdW-DF2 has dispersion. The cell keeps the untreated lattice, so a modified layer can be strained. Energies have no zero-point, thermal or spin–orbit terms, and none is a barrier."], "members": [{"member": "1.0 per nm², or 1/12 for each (1×1) cell of the unreconstructed face", "note": "Bonds cut: 2 Al–N and 3 Al–F. It had 2 of its 3 ligands, and took 1 from other atoms.", "r²SCAN+rVV10": 5.27, "RPBE": 3.45, "rev-vdW-DF2": 4.63, "HSE06": 4.4}, {"member": "2.0 per nm², or 1/6 for each (1×1) cell of the unreconstructed face", "note": "Bonds cut: 4 Al–F. It had 3 of its 3 ligands, but by the net change it left 1 of those behind, and took 1 from other atoms.", "r²SCAN+rVV10": 3.92, "RPBE": 2.35, "rev-vdW-DF2": 3.33, "HSE06": 3.25}, {"member": "3.0 per nm², or 1/4 for each (1×1) cell of the unreconstructed face", "note": "Bonds cut: 5 Al–F. It had 3 of its 3 ligands, but by the net change it left 1 of those behind, and took 1 from other atoms.", "r²SCAN+rVV10": 3.2, "RPBE": 1.14, "rev-vdW-DF2": 2.36, "HSE06": 2.49}, {"member": "4.0 per nm², or 1/3 for each (1×1) cell of the unreconstructed face", "note": "Bonds cut: 4 Al–F. It had 3 of its 3 ligands already.", "r²SCAN+rVV10": 3.4, "RPBE": 1.45, "rev-vdW-DF2": 2.65, "HSE06": 2.67}, {"member": "6.0 per nm², or 1/2 for each (1×1) cell of the unreconstructed face", "note": "Bonds cut: 5 Al–F. It had 3 of its 3 ligands already.", "r²SCAN+rVV10": 3.37, "RPBE": 1.02, "rev-vdW-DF2": 2.5, "HSE06": 2.43}], "agreement": {"margin": 0.03, "all methods": {"on_each_member's_sign": {"agree": 5, "disagree": 0}, "on_each_pair's_order": {"agree": 8, "disagree": 1, "too_close_to_tell": 1}}, "RPBE against r²SCAN+rVV10": {"on_each_member's_sign": {"agree": 5, "disagree": 0}, "on_each_pair's_order": {"agree": 8, "disagree": 1, "too_close_to_tell": 1}, "mean_difference": -1.95, "mean_absolute_difference_as_percent_of_the_mean_size": 50.9, "mean_absolute_difference_in_changes_between_members_as_percent_of_their_mean_size": 38.4}, "rev-vdW-DF2 against r²SCAN+rVV10": {"on_each_member's_sign": {"agree": 5, "disagree": 0}, "on_each_pair's_order": {"agree": 9, "disagree": 0, "too_close_to_tell": 1}, "mean_difference": -0.738, "mean_absolute_difference_as_percent_of_the_mean_size": 19.3, "mean_absolute_difference_in_changes_between_members_as_percent_of_their_mean_size": 16.2}, "HSE06 against r²SCAN+rVV10": {"on_each_member's_sign": {"agree": 5, "disagree": 0}, "on_each_pair's_order": {"agree": 8, "disagree": 1, "too_close_to_tell": 1}, "mean_difference": -0.784, "mean_absolute_difference_as_percent_of_the_mean_size": 20.5, "mean_absolute_difference_in_changes_between_members_as_percent_of_their_mean_size": 14.9}}}, {"quantity": "the mean energy of N(surface) + 3 HF(g) → 3 F(surface) + NH₃(g), with the RPA, in eV", "methods_and_checks": ["r²SCAN+rVV10, as for the other mean energy. The RPA is exact exchange and the random-phase approximation's correlation on PBEsol's orbitals, in the DFT code, as single points without spin on the r²SCAN+rVV10 structures, and rSE adds renormalised single excitations. The slabs have one shifted k-point, or 2×2 where that needed a large correction, and 10 Å or more of vacuum, and the response a cutoff of 200 eV, with the DFT code's own corrections for the mesh and that cutoff. A 2×2 mesh moved three such energies by at most 2%, and six with large corrections by 1 to 22% (about 0.02 eV at most). 400 eV moved three on Si(100) by about 1%. These values haven't been checked against measurements."], "members": [{"member": "1.0 per nm², or 1/12 for each (1×1) cell of the unreconstructed face", "r²SCAN+rVV10": -4.58, "RPA": -4.07, "RPA+rSE": -4.39}, {"member": "2.0 per nm², or 1/6 for each (1×1) cell of the unreconstructed face", "r²SCAN+rVV10": -4.71, "RPA": -4.3, "RPA+rSE": -4.51}, {"member": "3.0 per nm², or 1/4 for each (1×1) cell of the unreconstructed face", "r²SCAN+rVV10": -4.83, "RPA": -4.36, "RPA+rSE": -4.65}, {"member": "4.0 per nm², or 1/3 for each (1×1) cell of the unreconstructed face", "r²SCAN+rVV10": -4.71, "RPA": -4.26, "RPA+rSE": -4.53}, {"member": "6.0 per nm², or 1/2 for each (1×1) cell of the unreconstructed face", "r²SCAN+rVV10": -4.5, "RPA": -4.09, "RPA+rSE": -4.32}], "agreement": {"margin": 0.03, "all methods": {"on_each_member's_sign": {"agree": 5, "disagree": 0}, "on_each_pair's_order": {"agree": 8, "disagree": 0, "too_close_to_tell": 2}}, "RPA against r²SCAN+rVV10": {"on_each_member's_sign": {"agree": 5, "disagree": 0}, "on_each_pair's_order": {"agree": 8, "disagree": 0, "too_close_to_tell": 2}, "mean_difference": 0.45, "mean_absolute_difference_as_percent_of_the_mean_size": 9.6, "mean_absolute_difference_in_changes_between_members_as_percent_of_their_mean_size": 32.9}, "RPA+rSE against r²SCAN+rVV10": {"on_each_member's_sign": {"agree": 5, "disagree": 0}, "on_each_pair's_order": {"agree": 9, "disagree": 0, "too_close_to_tell": 1}, "mean_difference": 0.186, "mean_absolute_difference_as_percent_of_the_mean_size": 4.0, "mean_absolute_difference_in_changes_between_members_as_percent_of_their_mean_size": 6.3}}}]}